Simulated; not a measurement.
{"formula": "BaPd9Ge2", "space_group": "I4_1/amd", "property": "plasma frequency and Fermi velocity", "method": {"name": "r²SCAN", "program": "The DFT code and BoltzTraP2 26.3.1", "known_error": "In our tests on 28 metals, its plasma frequencies missed the measured ones by 13% in the median and were mostly too high, most of all in the magnets Fe and FeSn, at 1.7 and 2.6 times the measured."}, "notes": ["BoltzTraP2 interpolated the bands from 876 irreducible k-points. The sums over the Fermi surface are at 300 K, without spin–orbit coupling. The plasma frequency is Drude's, unscreened. All electrons are taken to have one mean free path λ, which isn't calculated. Correlations that make electrons heavier are left out."], "values": {"plasma_frequency_eV": 2.79, "rms_fermi_velocity_1e5_m_per_s": 3.8, "resistivity_times_mean_free_path_1e-16_ohm_m2": 25.5, "lowest_plasma_frequency_eV": 2.76, "highest_plasma_frequency_eV": 2.83, "resistivity_times_mean_free_path_along_best_axis_1e-16_ohm_m2": 24.7, "resistivity_times_mean_free_path_along_worst_axis_1e-16_ohm_m2": 25.8}, "structure": {"origin_choice": 2, "cell": {"a": 10.977, "c": 6.796}, "sites": [["Ba", "4a", 0, 0.75, 0.125], ["Pd", "4b", 0, 0.25, 0.375], ["Pd", "32i", 0.1234, 0.0491, 0.1892], ["Ge", "8d", 0, 0, 0.5]], "relaxed_in": "r²SCAN", "starting_structure": "a guess, made by putting other elements into another crystal's structure, and relaxing or resizing it with learned potentials"}, "ground_state": {"method": "r²SCAN", "program": "dft", "energy_above_hull_meV_per_atom": 0, "magnetic_order": "none"}, "notes_on_the_results": {"notes": ["The plasma frequency is 2.76 eV in the ab plane and 2.83 along c, with a root mean square of 2.79. On their own k-mesh, these sums have 0.35 states per eV and atom at the Fermi level.", "The resistivity times λ is 25.8 × 10⁻¹⁶ Ω m² in the ab plane and 24.7 along c, with a harmonic mean of 25.5."]}, "run_times": {"this_property": ["r²SCAN single point with band energies, 10 runs (24 atoms, 108 k-points): from 20 s (bands at 29 k-points) to 2.3 min (bands at 320 k-points) on 16 vCPUs, summing to 15 min.", "BoltzTraP2, band interpolation and Boltzmann transport, 5 runs (24 atoms, 10 bands): from 3 s (29 irreducible k-points) to 8 s (876 irreducible k-points) on 4 vCPUs (Intel Xeon), summing to 20 s.", "Together these used 4.1 vCPU-hours."]}}